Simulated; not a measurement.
{"formula": "Rb3CmP2S8", "space_group": "P2_1", "property": "orbital make-up of the electronic states", "method": {"name": "r²SCAN+rVV10, with Löwdin's projections of the states", "program": "our DFT code", "known_error": "In our tests on 61 crystals, our DFT code and VASP agreed within 0.05 eV on a centre and 1 point on a share nine times in ten, but another choice of orbitals often changes a share by 10 to 60% of itself, and typically moves a centre by 0.1 eV, or by 0.3 for an early metal's d and 0.7 for a metal's p."}, "notes": ["Our DFT code projects the states on free atoms' orbitals, made orthogonal by Löwdin's method, and our own script averages over energy, so counts and shares are approximate.", "A shell's centre is the mean energy of the middle 80% of its filled states, over all its element's atoms, and its marks are the means around their 10% and 90% points. Its count includes its share of the bonds, so a formally empty shell has one too.", "Energies are from the valence-band top, and states are counted down to −12 eV, or −17 for Rb 4p, Cm 6d, P 3p and S 3p. A shell may have gaps between its marks, so its centre is a mean and needn't be a level. Weight in a distant band can pull a mark far out, and the centre too.", "In reality the 5f states of Cm are much changed by spin–orbit coupling and by correlation, which are left out, so their figures are only a rough guide.", "The shares of the highest filled and the lowest empty state are means over any states that are degenerate with them. Those within 0.3 eV can differ, since a flatter band nearby can outweigh that state.", "The rest of the states lies in shells that aren't named, such as most elements' outer s, or in no orbital, as between the atoms. Most metals' empty p shells aren't projected on, so their neighbours' counts and shares take in part of that weight.", "The d shell of Cm is wide enough to take in part of the neighbours' states, so its weight in the filled states can be too high.", "These states are calculated without spin–orbit coupling, which would split Rb 4p.", "The remaining notes are on the crystal's structure and ground state.", "Nearly all the compounds of Cm from which the hull is built are copies of like elements' compounds, so a missing competing phase is likelier than usual.", "The gap in r²SCAN+rVV10 is typically 20 to 30% too narrow, by our tests.", "r²SCAN+rVV10 can choose the wrong magnetic order, or give one to a crystal that really has none."], "caution": "The crystal's structure or ground state is in some doubt; see the notes after the results.", "values": {"filled_shells": {"Rb 4p": {"electrons_per_atom": 6.0, "centre_eV": -10.26, "lower_mark_eV": -10.5, "upper_mark_eV": -10.0}, "Cm 6d": {"electrons_per_atom": 1.9, "centre_eV": null, "lower_mark_eV": null, "upper_mark_eV": -1.1}, "Cm 5f": {"electrons_per_atom": 7.1, "centre_eV": -2.6, "lower_mark_eV": -2.9, "upper_mark_eV": -1.9}, "P 3p": {"electrons_per_atom": 2.8, "centre_eV": null, "lower_mark_eV": null, "upper_mark_eV": -4.5}, "S 3p": {"electrons_per_atom": 4.7, "centre_eV": -2.27, "lower_mark_eV": -5.7, "upper_mark_eV": -0.6}}, "shares_within_0.3_eV_of_the_valence_band_top_percent": {"S 3p": 97, "Cm 5f": 1, "the rest": 2}, "shares_within_0.3_eV_of_the_conduction_band_bottom_percent": {"Cm 5f": 48, "S 3p": 20, "Cm 6d": 8, "P 3p": 2, "the rest": 23}, "shares_of_the_highest_filled_state_percent": {"S 3p": 97, "Cm 5f": 2, "the rest": 1}, "shares_of_the_lowest_empty_state_percent": {"Cm 5f": 33, "S 3p": 26, "Cm 6d": 8, "P 3p": 1, "the rest": 31}, "other_spins_edge_below_the_valence_band_top_eV": 0.09, "other_spins_edge_above_the_conduction_band_bottom_eV": 0.23, "top_and_bottom_have_opposite_spins": true}, "structure": {"cell": {"a": 9.59, "b": 6.756, "c": 11.415, "beta": 89.33}, "sites": [["Rb", "2a", 0.099, 0, 0.347], ["Rb", "2a", 0.1343, 0.498, 0.0894], ["Rb", "2a", 0.344, 0.5009, 0.5655], ["Cm", "2a", 0.3891, 0.9809, 0.85], ["P", "2a", 0.1315, 1.0029, 0.6841], ["P", "2a", 0.406, 0.0197, 0.1604], ["S", "2a", 0.0563, 0.5082, 0.3918], ["S", "2a", 0.1515, 0.7535, 0.7875], ["S", "2a", 0.1599, 0.2429, 0.7925], ["S", "2a", 0.229, 1.0009, 0.0629], ["S", "2a", 0.3048, 0.999, 0.5785], ["S", "2a", 0.3981, 0.2595, 0.2689], ["S", "2a", 0.4326, 0.5738, 0.9555], ["S", "2a", 0.4283, 0.7699, 0.258]], "relaxed_in": "r²SCAN+rVV10", "starting_structure": "a guess, made by putting other elements into another crystal's structure, with its cell estimated from like compounds, by learned potentials and a fit to DFT's volumes"}, "ground_state": {"method": "r²SCAN+rVV10", "program": "our DFT code", "energy_above_hull_meV_per_atom": 0, "magnetic_order": "ferromagnetic", "kind_of_order_is_decided_in_this_method": false}, "notes_on_the_results": {"notes": ["Part of Cm 6d lies far down, among the s bands, which pull its lower mark down to −13.1 eV, and can pull its centre too, which comes out at −4.16 eV, so neither is given as a value.", "Part of P 3p lies far down, among the s bands, which pull its lower mark down to −12.9 eV, and can pull its centre too, which comes out at −7.75 eV, so neither is given as a value.", "The highest energy at which Rb 4p holds most of the states is −9.94 eV, and the next band begins 1.35 eV above that.", "The remaining notes are on the crystal's structure and ground state.", "The magnetic order is undecided, since the lowest states are too close to rank with confidence.", "The gap depends on the order: in r²SCAN+rVV10 and on the same k-points, another state, with opposed spins and no net moment, has a gap that is 0.13 eV wider."]}, "run_times": {"this_property": ["Our DFT code, r²SCAN+rVV10 single point with density of states (28 atoms, 36 k-points, 240-point k-mesh for the density of states, spin-polarised): 8.5 min on 16 vCPUs (Intel Xeon)."]}}